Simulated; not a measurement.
{"formula": "Mg2IrAg2", "space_group": "I4/mmm", "property": "Bader charges", "method": {"name": "r²SCAN, with Bader's analysis of the density", "program": "our DFT code", "known_error": "In our tests on over 100 crystals, our DFT code's and VASP's mean charges of an element differed by 0.01 e in the median, and by about 0.3 e at most, in perchlorates, where our DFT code's match a calculation with all the electrons."}, "notes": ["A Bader charge is not an oxidation state: in a salt it's usually smaller, and in an alloy it also counts how the atoms share the space.", "Our own script averages the atoms' charges, and gives any maximum of the density on a bond between two like atoms of a non-metal or metalloid to those atoms.", "Electrons between the atoms, as in an electride, count as an atom's unless the density has a maximum there.", "The values leave out spin–orbit coupling."], "structure": {"cell": {"a": 3.17, "c": 16.371}, "sites": [["Mg", "4e", 0, 0, 0.4112], ["Ir", "2a", 0, 0, 0], ["Ag", "4e", 0, 0, 0.1954]], "relaxed_in": "r²SCAN", "starting_structure": "a guess, made by putting other elements into another crystal's structure, and relaxing or resizing it with learned potentials"}, "values": {"mean_charges_e": {"Mg": 1.6, "Ir": -2.14, "Ag": -0.53}, "mean_basin_volumes_Å3": {"Mg": 5.4, "Ir": 28.3, "Ag": 21.6}}, "ground_state": {"method": "r²SCAN", "program": "our DFT code", "energy_above_hull_meV_per_atom": 4, "magnetic_order": "none"}, "run_times": {"this_property": ["Our DFT code, r²SCAN single point with Bader charges (5 atoms, 1,024 k-points): 12 s on 4 vCPUs (AMD EPYC)."]}}